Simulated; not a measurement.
{"formula": "Tl2Pt(IO3)6", "space_group": "R-3", "property": "Bader charges", "method": {"name": "r²SCAN, with Bader's analysis of the density", "program": "our DFT code", "known_error": "In our tests on over 100 crystals, our DFT code's and VASP's mean charges of an element differed by 0.01 e in the median, and by about 0.3 e at most, in perchlorates, where our DFT code's match a calculation with all the electrons."}, "notes": ["Sites are numbered by element in the order of the structure's list, and are given only where an element's atoms differ by 0.05 e or more.", "A Bader charge is not an oxidation state: in a salt it's usually smaller, and in an alloy it also counts how the atoms share the space.", "Our own script averages the atoms' charges, and gives any maximum of the density on a bond between two like atoms of a non-metal or metalloid to those atoms.", "The values leave out spin–orbit coupling.", "The remaining notes are on the crystal's structure and ground state.", "In our tests on compounds of Rh, Ir, Pd, Pt or Au with oxygen or a halogen, the gap in r²SCAN was typically 30 to 50% narrower than HSE06's, which may itself be too wide."], "values": {"mean_charges_e": {"Tl": 0.86, "Pt": 1.72, "I": 2.67, "O": -1.08}, "charges_of_unlike_sites_e": {"O1": -1.12, "O2": -1.09, "O3": -1.03}, "mean_basin_volumes_Å3": {"Tl": 27.5, "Pt": 12.4, "I": 16.6, "O": 14.7}}, "structure": {"cell": {"a": 11.423, "c": 11.469}, "sites": [["Tl", "6c", 0, 0, 0.3327], ["Pt", "3a", 0, 0, 0], ["I", "18f", 0.0222, 0.4131, 0.7748], ["O", "18f", 0.0475, 0.57, 0.3615], ["O", "18f", 0.0613, 0.5347, 0.122], ["O", "18f", 0.0747, 0.9152, 0.1074]], "relaxed_in": "r²SCAN", "starting_structure": "a guess, made by putting other elements into another crystal's structure, and relaxing or resizing it with learned potentials"}, "ground_state": {"method": "r²SCAN", "program": "our DFT code", "energy_above_hull_meV_per_atom": 0, "magnetic_order": "none"}, "run_times": {"this_property": ["Our DFT code, r²SCAN single point with Bader charges (27 atoms, 100 k-points): 7 s on 16 vCPUs (AMD EPYC)."]}}